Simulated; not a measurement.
{"material": "C2/c Y₂SiO₅(10-1) on P-3m1 Pr₂O₂S(0001)", "family": "junctions of semiconductors and insulators", "design": {"substrate": "Pr2O2S", "film": "Y2SiO5", "fit": 1}, "method": "One abrupt interface between two stoichiometric slabs in vacuum, at 0 K, with the film strained to the substrate. Indices are on the axes of each space group's standard setting. Each crystal was relaxed beforehand in r²SCAN+rVV10 in VASP. The learned potential PET-MAD ranked its faces and endings, and with D3 chose the arrangement, and but for magnetic metals and some other magnets set the film's thinning and inner displacements and each slab's far face, which DFT holds as they are. r²SCAN+rVV10 in our DFT code (PAW, 480 eV, dipole correction) relaxed up to 6 Å on each side of the interface, and the same atoms of each slab alone, for up to three pairs of endings. The values are those of the pair with the highest work of separation less the cost of its two cuts, which is the potential's less what the bare slabs gain in DFT. Band edges are those of the unstrained bulk crystals in HSE06, plus any spin–orbit shift from r²SCAN in VASP, lined up by the atoms' potentials in each slab's middle, and followed to the interface along any field there.", "check_against_measurements": {"summary": "The valence offsets were compared with published measurements on 103 pairs, whatever face was measured, and the conduction offsets on 40, many of them derived from measured gaps. They were 0.91 and 0.93 eV off (root mean square). Half of the valence offsets were within 0.38 eV, but 19 missed by over 1 eV, and the worst by 3.9 eV. Sorted afterwards, those with a face that is said to be made neutral by a partly filled plane, or with a warning of a field, did no better than predicting no change, and those with a gap of over 6 eV were about 1.2 eV off. The work and the dipole are unchecked. About a fifth of the library was added after this comparison: most of its magnets, ordered alloys and semimetals, every crystal of over 24 atoms, and those with Pr, Nd or a noble gas.", "properties": {"valence offset": {"bar": "missed, with a mean error in a change of 0.92 eV, against a bar of 0.35 and 1.76 for predicting no change", "least_change_taken_as_resolved": "0.95 eV"}, "conduction offset": {"bar": "missed, with a mean error in a change of 0.70 eV, against a bar of 0.35 and 1.42 for predicting no change", "least_change_taken_as_resolved": "0.95 eV"}}}, "known_limit": "Our DFT code often warns that a k-mesh, which is shifted off Γ, lacks the crystal's symmetry. For 107 bulk crystals with that warning, the HSE06 gaps were within 0.1 eV of VASP's. Its effect on the slabs is untested.", "warnings": ["The 4f electrons of Pr are held in the core, as for a trivalent atom, by pslibrary's PAW files with an added f projector that was set by agreement with VASP.", "In real Pr₂O₂S, 4f levels can lie inside this gap, which may then be narrower by over 1 eV, with a higher valence edge, and neither code has them.", "Only those faces of Y₂SiO₅ that have small cells were tried, so it may have one of lower energy.", "Nothing tests how far the two crystals would react in time, or whether this interface could be grown. Other faces, endings or oxygen contents can give very different values."], "substrate": {"formula": "Pr2O2S", "space_group": "P-3m1", "lattice_lengths_A": [3.997, 3.997, 6.865], "face": "(0001)", "cells_in_the_ending": 1, "outer_planes_before_relaxing": "O, Pr at 0.6 Å, S at 2.5 Å", "on_the_relaxed_bare_face": "each element's outermost atom lies at a depth of 0.0 Å for O, 0.6 Å for Pr and 2.5 Å for S", "hse06_gap_eV": 3.88, "r2scan_rvv10_gap_without_spin_orbit_coupling_eV": 3.16, "spin_orbit_coupling_included": true, "bare_ionisation_energy_eV": 5.63, "bare_electron_affinity_eV": 1.75}, "film": {"formula": "Y2SiO5", "space_group": "C2/c", "lattice_lengths_A": [14.412, 6.704, 10.377], "face": "(10-1)", "cells_in_the_ending": 1, "outer_planes_before_relaxing": "O₄, Y₂ at 0.4 Å, Si₂O₂ at 1.0 Å, Y₂O₂ at 1.7 Å", "on_the_relaxed_bare_face": "each element's outermost atom lies at a depth of 0.0 Å for O, 0.7 Å for Y and 0.9 Å for Si", "note": "The lattice lengths are the unstrained crystal's, and the bare levels the strained film's.", "hse06_gap_eV": 6.56, "r2scan_rvv10_gap_without_spin_orbit_coupling_eV": 5.42, "spin_orbit_coupling_included": true, "bare_ionisation_energy_eV": 8.34, "bare_electron_affinity_eV": 1.78}, "fit": "1 cell of Y₂SiO₅(10-1) on 6 of Pr₂O₂S(0001), with [010] along [1-100], in 83.0 Å² and 218 atoms; the film is strained by +3.3% and −4.0% in the plane and +0.8% along its normal", "values": {"valence_offset_eV": -1.98, "conduction_offset_eV": 0.7, "work_of_separation_J_per_m2": 1.03, "shortest_distance_across_A": 2.2, "interface_dipole_eV": 0.73, "alignment": "straddling (type I), with the lower conduction edge in Pr₂O₂S and the higher valence edge in Pr₂O₂S"}, "standard_errors": {"work_of_separation_J_per_m2": 0.08, "valence_offset_eV": 0.43, "conduction_offset_eV": 0.43, "interface_dipole_eV": 0.08, "shortest_distance_across_A": 0.01}, "definitions": {"valence_offset_eV": "The film's valence edge less the substrate's.", "conduction_offset_eV": "The film's conduction edge less the substrate's.", "work_of_separation_J_per_m2": "The energy to part the interface into two relaxed slabs, with the film still strained.", "shortest_distance_across_A": "The shortest distance between an atom of the substrate and one of the film.", "interface_dipole_eV": "How far joining raises the film's levels against the substrate's, from where a common vacuum level puts them.", "standard_errors": "Rough allowances for tied endings, a field in a slab, charge in r²SCAN's bands or a semimetal's gap on the k-mesh. They aren't statistical, and leave out the method's own error."}, "search": ["the learned potential PET-MAD, with D3's dispersion, relaxed 32 placings of 2 pairs of endings, and has a work of separation of 1.06 J/m² for this one", "Pr₂O₂S ends, before relaxing and in one cell of its face, in O, Pr at 0.6 Å, S at 2.5 Å", "Y₂SiO₅ ends, before relaxing and in one cell of its face, in O₄, Y₂ at 0.4 Å, Si₂O₂ at 1.0 Å, Y₂O₂ at 1.7 Å", "the potential has no spin, and was given La in place of Pr"], "other_endings": ["in the same DFT with Y₂SiO₅ ending in O₂, Y₂O₂ at 0.4 Å, Si₂O₂ at 1.2 Å, Y₂O₂ at 1.8 Å, which ranks 0.02 J/m² behind: valence offset −1.12 eV, conduction offset +1.57 eV, dipole +0.57 eV and work of separation 1.19 J/m², with a bare ionisation energy of 7.32 eV for Y₂SiO₅ and Y–O nearest across (its joined cell's furthest atom, of O, moved 1.76 Å; less sure, for a rearranged joined cell)", "another pair of endings ties with the first, in this ranking or in the potential's alone, so its values could have come first"], "bonding": "shortest distance across 2.20 Å (Y–O, the film's atom first); contacts within 1.17 times their covalent radii and 0.7 Å of both atoms' shortest: Y–O 3.6 per nm² at 2.20–2.35 Å, O–Pr 7.2 per nm² at 2.42–2.76 Å", "structure": {"cell_A": [[0.0, 6.923, 0.0], [-11.991, 0.0, 0.0], [0.0, 0.0, 53.76]], "symbols": "O Pr S Pr O O Pr S Pr O O Pr S Pr O O Pr S Pr O O Pr S Pr O O Pr S Pr O O Pr S Pr O O Pr S Pr O O Pr S Pr O O Pr S Pr O O Pr S Pr O O Pr S Pr O O Pr S Pr O O Pr S Pr O O Pr S Pr O O Pr S Pr O O Pr S Pr O O Pr S Pr O O O O O Y Y O O Si Si Y Y O O O O O O O O Y Y Si Si O O Y Y O O O O O O O O Y Y O O Si Si Y Y O O O O O O O O Y Y Si Si O O Y Y O O O O O O O O Y Y O O Si Si Y Y O O O O O O O O Y Y Si Si O O Y Y O O O O O O O O Y Y O O Si Si Y Y O O O O O O O O Y Y Si Si O O Y Y O O O O", "substrate_atoms": 90, "positions_from_the_learned_potential_A": [[-8.0, 2.3, 6.68], [-6.0, 1.15, 7.27], [-8.0, 0.0, 9.25], [-8.0, 2.31, 11.22], [-6.0, 1.15, 11.87], [-7.99, 2.31, 13.64], [-6.0, 1.15, 14.27], [-7.99, 0.0, 16.19], [-7.99, 2.31, 18.11], [-6.0, 1.15, 18.73], [-7.99, 2.31, 20.51], [-6.01, 1.17, 21.15], [-8.12, 0.02, 23.22], [-7.91, 2.21, 25.51], [-5.88, 1.34, 25.57], [-10.0, 5.77, 6.68], [-8.0, 4.61, 7.27], [-10.0, 3.46, 9.25], [-10.0, 5.77, 11.22], [-7.99, 4.62, 11.87], [-9.99, 5.77, 13.64], [-7.99, 4.62, 14.27], [-9.99, 3.46, 16.19], [-9.99, 5.77, 18.11], [-7.99, 4.62, 18.73], [-9.99, 5.77, 20.51], [-8.0, 4.61, 21.18], [-9.99, 3.32, 23.3], [-10.0, 5.5, 25.21], [-7.64, 4.6, 25.74], [-4.0, 2.3, 6.68], [-2.0, 1.15, 7.27], [-4.0, 0.0, 9.25], [-4.0, 2.31, 11.22], [-2.0, 1.15, 11.87], [-4.0, 2.31, 13.64], [-2.0, 1.15, 14.27], [-4.0, 0.0, 16.19], [-4.0, 2.31, 18.11], [-2.0, 1.15, 18.73], [-4.0, 2.31, 20.51], [-1.98, 1.16, 21.15], [-3.96, 0.08, 22.96], [-4.0, 2.42, 24.76], [-2.12, 1.29, 25.64], [-6.0, 5.77, 6.68], [-4.0, 4.61, 7.27], [-6.0, 3.46, 9.25], [-6.0, 5.77, 11.22], [-4.0, 4.62, 11.87], [-6.0, 5.77, 13.64], [-4.0, 4.62, 14.27], [-6.0, 3.46, 16.19], [-6.0, 5.77, 18.11], [-4.0, 4.62, 18.73], [-6.0, 5.77, 20.51], [-4.0, 4.61, 21.15], [-6.11, 3.45, 23.0], [-5.92, 5.9, 24.87], [-4.06, 4.64, 25.07], [-0.0, 2.3, 6.68], [-10.0, 1.15, 7.27], [-0.0, 0.0, 9.25], [-0.01, 2.31, 11.22], [-9.99, 1.15, 11.87], [-11.99, 2.31, 13.64], [-9.99, 1.15, 14.27], [0.0, 0.0, 16.19], [-11.99, 2.31, 18.11], [-9.99, 1.15, 18.73], [-11.99, 2.31, 20.51], [-10.0, 1.15, 21.19], [-11.95, 6.88, 23.24], [-0.07, 2.16, 25.34], [-10.03, 0.53, 26.4], [-2.0, 5.77, 6.68], [-0.01, 4.61, 7.27], [-2.0, 3.46, 9.25], [-2.0, 5.77, 11.22], [-0.0, 4.62, 11.87], [-2.0, 5.77, 13.64], [-0.0, 4.62, 14.27], [-2.0, 3.46, 16.19], [-2.0, 5.77, 18.11], [-0.0, 4.62, 18.73], [-2.0, 5.77, 20.51], [-11.99, 4.61, 21.18], [-1.87, 3.47, 23.05], [-2.14, 5.87, 25.08], [-0.31, 4.53, 25.91], [-6.07, 1.0, 46.97], [-0.07, 1.3, 46.96], [-3.6, 6.72, 47.08], [-9.6, 2.5, 47.08], [-8.1, 1.14, 46.35], [-2.11, 1.15, 46.34], [-2.54, 3.26, 46.11], [-8.54, 5.97, 46.11], [-4.91, 0.17, 46.22], [-10.91, 2.13, 46.21], [-10.55, 5.62, 45.44], [-4.55, 3.61, 45.44], [-4.32, 1.27, 45.09], [-10.32, 1.03, 45.09], [-11.42, 3.48, 45.41], [-5.43, 5.75, 45.41], [-0.72, 5.93, 44.72], [-6.72, 3.3, 44.72], [-7.62, 0.87, 44.12], [-1.63, 1.43, 44.11], [-1.4, 3.75, 44.29], [-7.4, 5.48, 44.29], [-7.08, 2.29, 43.49], [-1.09, 0.01, 43.48], [-9.57, 5.6, 43.53], [-3.58, 3.63, 43.54], [-3.79, 1.19, 42.92], [-9.78, 1.12, 42.92], [-8.36, 2.9, 42.72], [-2.37, 6.33, 42.71], [-5.87, 1.99, 42.5], [-11.86, 0.31, 42.49], [-1.21, 3.87, 41.97], [-7.2, 5.35, 41.98], [-10.76, 2.9, 41.74], [-4.76, 6.34, 41.74], [-3.33, 4.57, 41.52], [-9.32, 4.65, 41.52], [-9.59, 0.07, 41.01], [-3.59, 2.22, 41.01], [-0.03, 3.49, 40.94], [-6.03, 5.73, 40.94], [-5.71, 2.05, 40.28], [-11.7, 0.25, 40.28], [-11.44, 4.84, 40.19], [-5.46, 4.38, 40.19], [-6.45, 6.82, 39.82], [-0.46, 2.39, 39.82], [-7.79, 2.4, 39.56], [-1.79, 6.83, 39.55], [-2.8, 4.38, 39.19], [-8.78, 4.84, 39.18], [-8.52, 0.25, 39.09], [-2.53, 2.05, 39.1], [-2.22, 5.73, 38.44], [-8.21, 3.49, 38.44], [-4.65, 2.23, 38.36], [-10.64, 0.07, 38.36], [-10.91, 4.65, 37.85], [-4.92, 4.57, 37.85], [-3.49, 6.32, 37.63], [-9.48, 2.87, 37.64], [-1.03, 5.34, 37.43], [-7.03, 3.9, 37.42], [-8.29, 0.41, 36.84], [-2.29, 1.86, 36.85], [-5.83, 6.36, 36.64], [-11.83, 2.88, 36.63], [-10.4, 1.11, 36.41], [-4.4, 1.19, 36.41], [-4.67, 3.53, 35.9], [-10.66, 5.69, 35.9], [-7.1, 0.03, 35.83], [-1.11, 2.27, 35.83], [-0.79, 5.51, 35.17], [-6.78, 3.71, 35.17], [-6.52, 1.38, 35.08], [-0.54, 0.91, 35.08], [-1.53, 3.36, 34.71], [-7.53, 5.85, 34.71], [-2.87, 5.86, 34.45], [-8.86, 3.37, 34.45], [-9.87, 0.92, 34.08], [-3.86, 1.38, 34.07], [-3.6, 3.71, 33.98], [-9.6, 5.51, 33.99], [-9.29, 2.27, 33.33], [-3.29, 0.03, 33.33], [-11.72, 5.69, 33.25], [-5.72, 3.53, 33.25], [-5.99, 1.19, 32.74], [-11.99, 1.11, 32.74], [-10.55, 2.89, 32.53], [-4.59, 6.34, 32.55], [-8.1, 1.86, 32.32], [-2.13, 0.4, 32.27], [-3.47, 3.76, 31.76], [-9.44, 5.5, 31.74], [-0.96, 2.84, 31.52], [-6.97, 6.47, 31.32], [-5.54, 4.57, 31.36], [-11.53, 4.69, 31.35], [-11.74, 0.13, 30.71], [-5.7, 2.14, 30.72], [-2.24, 3.47, 30.78], [-8.25, 5.68, 30.7], [-7.83, 1.82, 30.06], [-1.85, 0.3, 29.96], [-1.68, 4.91, 30.22], [-7.66, 4.22, 30.24], [-8.6, 6.49, 29.31], [-2.61, 2.53, 29.49], [-9.82, 2.21, 29.35], [-3.97, 0.05, 29.04], [-4.96, 4.44, 29.19], [-10.99, 4.64, 29.1], [-10.78, 0.23, 28.61], [-4.79, 2.16, 28.82], [-4.38, 5.63, 28.2], [-10.47, 3.29, 28.34], [-6.89, 2.5, 28.1], [-0.81, 6.61, 28.13], [-1.12, 4.45, 28.02], [-7.38, 4.64, 27.94], [-5.69, 5.95, 27.3], [-11.81, 2.51, 27.81], [-3.1, 5.03, 27.43], [-9.47, 3.77, 27.17]], "relaxed_positions_A": [[-8.0, 2.3, 6.68], [-6.0, 1.15, 7.27], [-8.0, 0.0, 9.25], [-8.0, 2.31, 11.22], [-6.0, 1.15, 11.87], [-7.99, 2.31, 13.64], [-6.0, 1.15, 14.27], [-7.99, 0.0, 16.19], [-7.99, 2.31, 18.11], [-6.0, 1.15, 18.73], [-7.99, 2.31, 20.51], [-6.01, 1.17, 21.12], [-8.1, 0.03, 23.17], [-7.91, 2.25, 25.37], [-5.83, 1.33, 25.53], [-10.0, 5.77, 6.68], [-8.0, 4.61, 7.27], [-10.0, 3.46, 9.25], [-10.0, 5.77, 11.22], [-7.99, 4.62, 11.87], [-9.99, 5.77, 13.64], [-7.99, 4.62, 14.27], [-9.99, 3.46, 16.19], [-9.99, 5.77, 18.11], [-7.99, 4.62, 18.73], [-9.99, 5.77, 20.51], [-8.0, 4.61, 21.14], [-9.99, 3.31, 23.23], [-10.0, 5.5, 25.09], [-7.68, 4.65, 25.63], [-4.0, 2.3, 6.68], [-2.0, 1.15, 7.27], [-4.0, 0.0, 9.25], [-4.0, 2.31, 11.22], [-2.0, 1.15, 11.87], [-4.0, 2.31, 13.64], [-2.0, 1.15, 14.27], [-4.0, 0.0, 16.19], [-4.0, 2.31, 18.11], [-2.0, 1.15, 18.73], [-4.0, 2.31, 20.51], [-1.98, 1.16, 21.12], [-3.96, 0.06, 22.91], [-3.98, 2.41, 24.64], [-2.13, 1.27, 25.54], [-6.0, 5.77, 6.68], [-4.0, 4.61, 7.27], [-6.0, 3.46, 9.25], [-6.0, 5.77, 11.22], [-4.0, 4.62, 11.87], [-6.0, 5.77, 13.64], [-4.0, 4.62, 14.27], [-6.0, 3.46, 16.19], [-6.0, 5.77, 18.11], [-4.0, 4.62, 18.73], [-6.0, 5.77, 20.51], [-4.0, 4.61, 21.13], [-6.12, 3.44, 22.97], [-5.91, 5.92, 24.8], [-4.06, 4.63, 25.03], [-0.0, 2.3, 6.68], [-10.0, 1.15, 7.27], [-0.0, 0.0, 9.25], [-0.01, 2.31, 11.22], [-9.99, 1.15, 11.87], [-11.99, 2.31, 13.64], [-9.99, 1.15, 14.27], [0.0, 0.0, 16.19], [-11.99, 2.31, 18.11], [-9.99, 1.15, 18.73], [-11.99, 2.31, 20.51], [-9.99, 1.15, 21.16], [-11.93, 6.87, 23.18], [-0.05, 2.15, 25.23], [-10.06, 0.6, 26.25], [-2.0, 5.77, 6.68], [-0.01, 4.61, 7.27], [-2.0, 3.46, 9.25], [-2.0, 5.77, 11.22], [0.0, 4.62, 11.87], [-2.0, 5.77, 13.64], [0.0, 4.62, 14.27], [-2.0, 3.46, 16.19], [-2.0, 5.77, 18.11], [0.0, 4.62, 18.73], [-2.0, 5.77, 20.51], [-11.99, 4.61, 21.14], [-1.86, 3.47, 23.0], [-2.12, 5.86, 24.97], [-0.27, 4.55, 25.8], [-6.09, 1.0, 46.8], [-0.1, 1.3, 46.8], [-3.62, 6.72, 46.91], [-9.62, 2.5, 46.92], [-8.12, 1.14, 46.18], [-2.13, 1.15, 46.18], [-2.56, 3.25, 45.94], [-8.56, 5.97, 45.95], [-4.93, 0.17, 46.05], [-10.93, 2.13, 46.05], [-10.57, 5.62, 45.27], [-4.57, 3.6, 45.28], [-4.34, 1.27, 44.93], [-10.34, 1.03, 44.93], [-11.45, 3.48, 45.24], [-5.45, 5.74, 45.24], [-0.74, 5.93, 44.55], [-6.74, 3.29, 44.56], [-7.65, 0.87, 43.95], [-1.65, 1.43, 43.94], [-1.42, 3.75, 44.12], [-7.42, 5.48, 44.13], [-7.1, 2.29, 43.33], [-1.11, 0.01, 43.32], [-9.59, 5.6, 43.37], [-3.6, 3.63, 43.37], [-3.81, 1.18, 42.76], [-9.8, 1.12, 42.76], [-8.38, 2.9, 42.55], [-2.39, 6.32, 42.55], [-5.89, 1.99, 42.33], [-11.88, 0.31, 42.33], [-1.23, 3.87, 41.81], [-7.22, 5.35, 41.81], [-10.78, 2.9, 41.58], [-4.78, 6.34, 41.57], [-3.35, 4.57, 41.36], [-9.34, 4.65, 41.36], [-9.61, 0.07, 40.85], [-3.61, 2.22, 40.85], [-0.05, 3.49, 40.77], [-6.05, 5.72, 40.78], [-5.74, 2.05, 40.12], [-11.72, 0.25, 40.11], [-11.46, 4.84, 40.03], [-5.48, 4.37, 40.03], [-6.47, 6.82, 39.65], [-0.48, 2.39, 39.66], [-7.81, 2.4, 39.4], [-1.81, 6.83, 39.39], [-2.82, 4.38, 39.02], [-8.8, 4.84, 39.02], [-8.54, 0.24, 38.93], [-2.55, 2.05, 38.93], [-2.24, 5.73, 38.28], [-8.23, 3.49, 38.27], [-4.67, 2.22, 38.2], [-10.67, 0.06, 38.2], [-10.93, 4.65, 37.69], [-4.94, 4.57, 37.69], [-3.51, 6.32, 37.47], [-9.5, 2.87, 37.48], [-1.05, 5.34, 37.26], [-7.05, 3.9, 37.26], [-8.31, 0.41, 36.68], [-2.31, 1.85, 36.68], [-5.86, 6.36, 36.47], [-11.85, 2.88, 36.46], [-10.42, 1.1, 36.25], [-4.42, 1.19, 36.25], [-4.69, 3.53, 35.74], [-10.68, 5.68, 35.74], [-7.12, 0.03, 35.67], [-1.13, 2.26, 35.67], [-0.81, 5.51, 35.01], [-6.8, 3.71, 35.0], [-6.54, 1.38, 34.92], [-0.56, 0.91, 34.92], [-1.55, 3.36, 34.55], [-7.55, 5.85, 34.55], [-2.89, 5.86, 34.29], [-8.88, 3.37, 34.28], [-9.89, 0.92, 33.91], [-3.88, 1.38, 33.91], [-3.62, 3.71, 33.82], [-9.62, 5.51, 33.83], [-9.31, 2.27, 33.17], [-3.31, 0.03, 33.16], [-11.74, 5.69, 33.09], [-5.74, 3.53, 33.09], [-6.01, 1.19, 32.58], [-12.01, 1.1, 32.58], [-10.58, 2.89, 32.38], [-4.62, 6.33, 32.4], [-8.11, 1.87, 32.16], [-2.14, 0.4, 32.12], [-3.49, 3.74, 31.61], [-9.46, 5.5, 31.59], [-0.98, 2.82, 31.33], [-6.99, 6.47, 31.17], [-5.55, 4.56, 31.19], [-11.56, 4.7, 31.18], [-11.76, 0.13, 30.57], [-5.72, 2.14, 30.56], [-2.27, 3.47, 30.61], [-8.26, 5.67, 30.55], [-7.84, 1.81, 29.9], [-1.86, 0.32, 29.79], [-1.69, 4.92, 30.08], [-7.67, 4.21, 30.11], [-8.61, 6.48, 29.15], [-2.65, 2.54, 29.31], [-9.83, 2.22, 29.21], [-4.02, 0.03, 28.97], [-4.96, 4.4, 29.02], [-10.99, 4.65, 28.94], [-10.79, 0.25, 28.45], [-4.83, 2.12, 28.62], [-4.39, 5.63, 28.09], [-10.49, 3.29, 28.19], [-6.95, 2.5, 27.95], [-0.81, 6.62, 28.0], [-1.12, 4.46, 27.88], [-7.4, 4.66, 27.81], [-5.72, 5.97, 27.21], [-11.83, 2.5, 27.69], [-3.08, 5.11, 27.31], [-9.5, 3.76, 27.0]], "largest_force_eV_per_A": 0.013}, "run_times": ["structure search with the learned potential PET-MAD and D3 (218 atoms): 721 s on 16 vCPUs (AMD EPYC).", "r²SCAN+rVV10 potentials and edges of a bulk crystal in our DFT code, 2 runs (5 to 32 atoms): 5 to 22 s each on 16 vCPUs (AMD EPYC, Intel Xeon).", "HSE06 band edges of a bulk crystal in our DFT code (5 atoms): 16 s on 16 vCPUs (AMD EPYC).", "HSE06 band edges of a bulk crystal in our DFT code (32 atoms): 7 s on 60 vCPUs (AMD EPYC).", "r²SCAN+rVV10 relaxation of a slab in our DFT code, 5 runs (90 to 218 atoms): 74 to 1,053 s each on 16 vCPUs (AMD EPYC, Intel Xeon).", "r²SCAN+rVV10 single point of a slab in our DFT code, 5 runs (90 to 218 atoms): 24 to 269 s each on 16 vCPUs (AMD EPYC, Intel Xeon)."]}